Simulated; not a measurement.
{"formula": "KBa3NbO6", "space_group": "R-3c", "property": "lattice thermal conductivity", "of": {"temperature_K": 300}, "method": {"name": "the phonons' Boltzmann equation with three-phonon, four-phonon and isotope scattering, and wave-like tunnelling between branches, on forces from r²SCAN", "program": "The DFT code, phono3py 4.13 and FourPhonon 1.3, with our own scripts for the force constants", "known_error": "In our test of r²SCAN near 300 K on 44 crystals that are bonded in three dimensions, it lay typically 13% above single crystals' measured values and 50% above polycrystals', and one in ten was off by a factor of 2."}, "notes": ["The crystal is taken as perfectly ordered, and any mixing of its elements on one kind of site, as in a solid solution, would usually lower the conductivity, and greatly if their masses differ widely.", "The conductivity is a mean over directions, for the perfect lattice as it is at 0 K, whether or not that survives to this temperature.", "The force constants were fitted to the forces in 64 randomly displaced supercells, with Born charges found by perturbation theory with r²SCAN.", "The strongest bonds set the cubic forces' share, which says little of a loosely held atom.", "The carriers' medians are weighted by the heat that each mode carries, and that of the free path needn't be the product of the other two. These medians follow whichever modes still carry the heat, so more scattering can raise them.", "Branches are counted from the lowest at each wavevector.", "The phonons' mesh has 375 wavevectors, and a listed mode's share of the heat is that of all its equivalent wavevectors together. The modes nearest Γ also stand for the longer waves that the mesh misses, so their shares, and those of the lowest frequencies, depend on the mesh.", "Tunnelling between branches is in the conductivity, and is left out of the shares of the heat and of the medians.", "Wavevectors q are in the reciprocal axes of the conventional cell.", "The remaining notes are on the crystal's structure and ground state.", "In a wide-gap oxide of Ti, V, Nb, Ta, Mo or W, the gap in r²SCAN is typically 0 to 15% below the measured edge of absorption, by our tests."], "values": {"conductivity_W_per_m_K": 2.8, "conductivity_by_axis_W_per_m_K": {"a": 2.7, "b": 2.7, "c": 2.9}, "isotopically_pure_conductivity_W_per_m_K": 2.8, "conductivity_in_100_nm_grains_W_per_m_K": 2.0, "conductivity_by_axis_within_one_100_nm_grain_W_per_m_K": {"a": 1.9, "b": 1.9, "c": 2.2}, "frequency_below_which_heat_is_carried_in_100_nm_grains_cm-1": {"50%": 55, "90%": 229}, "percent_of_heat_by_the_lowest_three_branches_in_100_nm_grains": 59, "lattice_thermal_diffusivity_mm2_per_s": 1.4, "isochoric_heat_capacity_MJ_per_m3_K": 2.05, "heat_carriers": {"median_free_path_nm": 32, "median_speed_km_per_s": 2.3, "median_lifetime_ps": 13, "percent_of_heat_capacity_that_carries_half_the_heat": 0.73}, "frequency_below_which_heat_is_carried_cm-1": {"50%": 44, "90%": 160}, "percent_of_heat_by_frequency_cm-1": {"0 to 50": 59, "50 to 100": 22, "100 to 150": 9, "150 to 200": 3, "200 to 250": 1, "250 to 300": 2, "over 300": 5}, "percent_of_heat_by_branch": {"1": 23, "2": 25, "3": 23, "4": 2, "5": 2, "6": 1, "7 to 66": 25}, "modes_that_carry_the_most_heat": [{"branch": 3, "at": "q = (1/5, 0, 0)", "equivalent_wavevectors": 6, "frequency_cm-1": 37, "speed_km_per_s": 4.8, "lifetime_ps": 24, "percent_of_heat": 8.0}, {"branch": 1, "at": "q = (1/5, 0, 0)", "equivalent_wavevectors": 6, "frequency_cm-1": 19, "speed_km_per_s": 2.5, "lifetime_ps": 48, "percent_of_heat": 4.4}, {"branch": 3, "at": "q = (1/5, 0, 1/5)", "equivalent_wavevectors": 6, "frequency_cm-1": 43, "speed_km_per_s": 4.4, "lifetime_ps": 17, "percent_of_heat": 3.7}, {"branch": 3, "at": "q = (0, 0, 1/5)", "equivalent_wavevectors": 2, "frequency_cm-1": 27, "speed_km_per_s": 4.9, "lifetime_ps": 47, "percent_of_heat": 3.6}, {"branch": 2, "at": "q = (1/5, 0, 1/5)", "equivalent_wavevectors": 6, "frequency_cm-1": 27, "speed_km_per_s": 2.8, "lifetime_ps": 38, "percent_of_heat": 3.3}, {"branch": 3, "at": "q = (0, 1/5, 1/5)", "equivalent_wavevectors": 6, "frequency_cm-1": 44, "speed_km_per_s": 4.4, "lifetime_ps": 14, "percent_of_heat": 3.1}, {"branch": 2, "at": "q = (0, 1/5, 1/5)", "equivalent_wavevectors": 6, "frequency_cm-1": 26, "speed_km_per_s": 2.7, "lifetime_ps": 38, "percent_of_heat": 3.0}, {"branch": 2, "at": "q = (1/5, 0, 0)", "equivalent_wavevectors": 6, "frequency_cm-1": 19, "speed_km_per_s": 2.5, "lifetime_ps": 26, "percent_of_heat": 2.4}], "heat_capacity_weighted_anharmonic_linewidth_percent_of_frequency": 2.8, "cubic_forces_at_classical_thermal_displacements_percent_of_harmonic": 17, "four_phonon_percent_of_heat_carrying_phonons_scattering": 7, "tunnelling_percent_of_conductivity": 12}, "structure": {"cell": {"a": 10.199, "c": 12.734}, "sites": [["K", "6a", 0, 0, 0.25], ["Ba", "18e", 0.3547, 0, 0.25], ["Nb", "6b", 0, 0, 0], ["O", "36f", 0.0211, 0.1726, 0.4096]], "relaxed_in": "r²SCAN", "starting_structure": "a guess, made by putting other elements into another crystal's structure, and relaxing or resizing it with learned potentials"}, "ground_state": {"method": "r²SCAN", "program": "dft", "energy_above_hull_meV_per_atom": 0, "magnetic_order": "none"}, "notes_on_the_results": {"notes": ["The conductivity would be 7% higher without four-phonon scattering, and unchanged in the relaxation-time approximation.", "Our own correction for the longest sound waves, which phono3py's mesh samples poorly, gives 13% of the conductivity.", "The grains' walls are taken to scatter every phonon. The conductivity in grains includes 0.34 W/(m K) of tunnelling, which was calculated again with the walls' scattering added to the modes' widths. The values by axis within one grain include tunnelling.", "Tunnelling isn't calculated again for the mean values without four-phonon scattering and with one isotope of each element, but is held at 0.34 W/(m K).", "By the fitted force constants, the lowest optical mode at Γ is 65 cm⁻¹, moving the atoms mostly perpendicular to c, with 91% of its kinetic energy on Ba; and the lowest mode of the waves that double the cell, at q = (1/2, 0, 1/2), is 52 cm⁻¹, moving the atoms mostly perpendicular to c, with 76% of its kinetic energy on Ba and 10% on K. A mode can be low because its atoms are heavy, so these shares needn't show which atom is held most loosely.", "A separate calculation of its harmonic spectrum, by frozen waves, found no imaginary mode at its own wavevectors."]}, "run_times": {"this_property": ["Drawing of randomly displaced supercells: 4 s on 4 vCPUs (Intel Xeon).", "r²SCAN single point, 68 runs: from 5 s (66 atoms, 4 k-points) to 46 s (110 atoms, 4 k-points) on 16 vCPUs, summing to 23 min.", "r²SCAN DFPT permittivity and Born charges with their ground state (22 atoms, 32 k-points, further k-points of its own for the field's response): 14 s on 16 vCPUs (Intel Xeon).", "phono3py and FourPhonon, phonon Boltzmann transport with three-phonon scattering and randomly sampled four-phonon processes, after a fit of force constants to given forces (22 atoms, 375 three-phonon q-points): 4.5 min on 16 vCPUs (Intel Xeon).", "Together these used 7.4 vCPU-hours."]}}